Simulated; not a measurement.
{"formula": "Sc2P3N7", "space_group": "P-42_1m", "property": "infrared spectrum", "method": {"name": "r²SCAN, from the harmonic vibrations at Γ and the Born charges", "program": "dft", "known_error": "In our tests of r²SCAN on 200 measured infrared and Raman lines of 41 crystals, half of the frequencies were within 1.6% and nine in ten within 7%, soft ones worst, but no intensity was compared with a measurement."}, "notes": ["By symmetry, the optical modes are 10A1 + 7B1, seen in Raman spectra alone; 10B2 + 18E, seen in both Raman and infrared spectra; and 6A2, seen in neither.", "Only a few kinds of bond are examined in naming a mode's motion, so it may also stretch others.", "The lines are at their harmonic, transverse frequencies. Stability away from Γ wasn't calculated. Intensities are areas, averaged over directions and for a mole of the formula as it's written. A relative one has the largest as 100, and is null where symmetry forbids the line. Brackets give the direction of the field that is absorbed. Only the main shares of the kinetic energy are given.", "The remaining notes are on the crystal's structure and ground state.", "The gap in r²SCAN is typically 20 to 30% too narrow, by our tests."], "caution": "Some of these results are doubtful; see the notes after them.", "structure": {"cell": {"a": 7.218, "c": 4.793}, "sites": [["Sc", "4e", 0.1567, 0.6567, 0.4794], ["P", "2a", 0, 0, 0], ["P", "4e", 0.3562, 0.8562, 0.0384], ["N", "2c", 0, 0.5, 0.8105], ["N", "4e", 0.359, 0.859, 0.7095], ["N", "8f", 0.0901, 0.1597, 0.801]], "relaxed_in": "r²SCAN", "starting_structure": "a guess, made by putting other elements into another crystal's structure, and relaxing or resizing it with learned potentials"}, "values": {"infrared_active_lines": 28, "strongest_line_cm-1": 969, "its_intensity_km_per_mol": 3367, "total_intensity_km_per_mol": 16890, "highest_polar_longitudinal_frequency_cm-1": 1186, "lines": [{"frequency_cm-1": 139, "symmetry": "E (⊥ c)", "relative_intensity": 0, "raman_active": true, "kinetic_energy": "N 46%, Sc 43%"}, {"frequency_cm-1": 143, "symmetry": "B1", "relative_intensity": null, "raman_active": true, "kinetic_energy": "Sc 86%"}, {"frequency_cm-1": 146, "symmetry": "A2", "relative_intensity": null, "raman_active": false, "kinetic_energy": "Sc 67%, N 33%"}, {"frequency_cm-1": 189, "symmetry": "A1", "relative_intensity": null, "raman_active": true, "kinetic_energy": "Sc 93%"}, {"frequency_cm-1": 205, "symmetry": "E (⊥ c)", "relative_intensity": 0, "raman_active": true, "kinetic_energy": "Sc 61%, N 25%"}, {"frequency_cm-1": 215, "symmetry": "E (⊥ c)", "relative_intensity": 29, "raman_active": true, "kinetic_energy": "Sc 63%, N 21%, P 16%"}, {"frequency_cm-1": 263, "symmetry": "A1", "relative_intensity": null, "raman_active": true, "kinetic_energy": "N 46%, Sc 28%, P 26%"}, {"frequency_cm-1": 272, "symmetry": "E (⊥ c)", "relative_intensity": 0, "raman_active": true, "kinetic_energy": "P 43%, Sc 33%, N 24%"}, {"frequency_cm-1": 284, "symmetry": "B1", "relative_intensity": null, "raman_active": true, "kinetic_energy": "N 49%, P 40%"}, {"frequency_cm-1": 297, "symmetry": "B2 (∥ c)", "relative_intensity": 25, "raman_active": true, "kinetic_energy": "Sc 61%, N 25%"}, {"frequency_cm-1": 303, "symmetry": "A1", "relative_intensity": null, "raman_active": true, "kinetic_energy": "Sc 64%, N 21%, P 15%"}, {"frequency_cm-1": 305, "symmetry": "A2", "relative_intensity": null, "raman_active": false, "kinetic_energy": "N 53%, Sc 28%, P 19%"}, {"frequency_cm-1": 311, "symmetry": "E (⊥ c)", "relative_intensity": 4, "raman_active": true, "kinetic_energy": "N 51%, Sc 35%"}, {"frequency_cm-1": 340, "symmetry": "E (⊥ c)", "relative_intensity": 5, "raman_active": true, "kinetic_energy": "N 60%, Sc 21%, P 19%"}, {"frequency_cm-1": 354, "symmetry": "B2 (∥ c)", "relative_intensity": 5, "raman_active": true, "kinetic_energy": "Sc 80%"}, {"frequency_cm-1": 358, "symmetry": "B1", "relative_intensity": null, "raman_active": true, "kinetic_energy": "N 58%, P 40%"}, {"frequency_cm-1": 379, "symmetry": "A1", "relative_intensity": null, "raman_active": true, "kinetic_energy": "N 65%, P 30%"}, {"frequency_cm-1": 395, "symmetry": "E (⊥ c)", "relative_intensity": 0, "raman_active": true, "kinetic_energy": "N 76%, P 19%"}, {"frequency_cm-1": 396, "symmetry": "B2 (∥ c)", "relative_intensity": 12, "raman_active": true, "kinetic_energy": "N 47%, P 38%, Sc 15%"}, {"frequency_cm-1": 399, "symmetry": "A2", "relative_intensity": null, "raman_active": false, "kinetic_energy": "N 87%"}, {"frequency_cm-1": 417, "symmetry": "A1", "relative_intensity": null, "raman_active": true, "kinetic_energy": "N 92%"}, {"frequency_cm-1": 418, "symmetry": "E (⊥ c)", "relative_intensity": 23, "raman_active": true, "kinetic_energy": "N 80%, P 20%"}, {"frequency_cm-1": 431, "symmetry": "B2 (∥ c)", "relative_intensity": 0, "raman_active": true, "kinetic_energy": "N 49%, P 47%"}, {"frequency_cm-1": 442, "symmetry": "B1", "relative_intensity": null, "raman_active": true, "kinetic_energy": "N 86%"}, {"frequency_cm-1": 460, "symmetry": "E (⊥ c)", "relative_intensity": 0, "raman_active": true, "kinetic_energy": "N 56%, P 43%"}, {"frequency_cm-1": 508, "symmetry": "B2 (∥ c)", "relative_intensity": 1, "raman_active": true, "kinetic_energy": "N 78%, P 19%"}, {"frequency_cm-1": 513, "symmetry": "E (⊥ c)", "relative_intensity": 86, "raman_active": true, "kinetic_energy": "N 71%, P 29%"}, {"frequency_cm-1": 559, "symmetry": "B1", "relative_intensity": null, "raman_active": true, "kinetic_energy": "N 63%, P 37%"}, {"frequency_cm-1": 571, "symmetry": "A2", "relative_intensity": null, "raman_active": false, "kinetic_energy": "N 54%, P 42%"}, {"frequency_cm-1": 586, "symmetry": "E (⊥ c)", "relative_intensity": 0, "raman_active": true, "kinetic_energy": "N 51%, P 46%"}, {"frequency_cm-1": 622, "symmetry": "A1", "relative_intensity": null, "raman_active": true, "kinetic_energy": "N 66%, P 30%"}, {"frequency_cm-1": 656, "symmetry": "B2 (∥ c)", "relative_intensity": 0, "raman_active": true, "kinetic_energy": "N 80%, P 17%"}, {"frequency_cm-1": 682, "symmetry": "E (⊥ c)", "relative_intensity": 4, "raman_active": true, "kinetic_energy": "N 79%, P 20%"}, {"frequency_cm-1": 736, "symmetry": "A2", "relative_intensity": null, "raman_active": false, "kinetic_energy": "N 88%", "motion": "stretches P–N"}, {"frequency_cm-1": 759, "symmetry": "A1", "relative_intensity": null, "raman_active": true, "kinetic_energy": "N 60%, P 40%", "motion": "stretches P–N"}, {"frequency_cm-1": 763, "symmetry": "E (⊥ c)", "relative_intensity": 19, "raman_active": true, "kinetic_energy": "N 68%, P 32%", "motion": "stretches P–N"}, {"frequency_cm-1": 783, "symmetry": "B2 (∥ c)", "relative_intensity": 14, "raman_active": true, "kinetic_energy": "N 63%, P 36%"}, {"frequency_cm-1": 788, "symmetry": "A1", "relative_intensity": null, "raman_active": true, "kinetic_energy": "N 82%, P 18%"}, {"frequency_cm-1": 801, "symmetry": "E (⊥ c)", "relative_intensity": 1, "raman_active": true, "kinetic_energy": "P 57%, N 43%", "motion": "stretches P–N"}, {"frequency_cm-1": 827, "symmetry": "B1", "relative_intensity": null, "raman_active": true, "kinetic_energy": "N 52%, P 48%", "motion": "stretches P–N"}, {"frequency_cm-1": 872, "symmetry": "B2 (∥ c)", "relative_intensity": 17, "raman_active": true, "kinetic_energy": "N 61%, P 38%", "motion": "stretches P–N"}, {"frequency_cm-1": 969, "symmetry": "E (⊥ c)", "relative_intensity": 100, "raman_active": true, "kinetic_energy": "N 77%, P 23%", "motion": "stretches P–N"}, {"frequency_cm-1": 997, "symmetry": "B1", "relative_intensity": null, "raman_active": true, "kinetic_energy": "N 84%, P 16%", "motion": "stretches P–N"}, {"frequency_cm-1": 1007, "symmetry": "E (⊥ c)", "relative_intensity": 43, "raman_active": true, "kinetic_energy": "N 80%, P 20%", "motion": "stretches P–N"}, {"frequency_cm-1": 1030, "symmetry": "E (⊥ c)", "relative_intensity": 3, "raman_active": true, "kinetic_energy": "N 71%, P 29%", "motion": "stretches P–N"}, {"frequency_cm-1": 1040, "symmetry": "A1", "relative_intensity": null, "raman_active": true, "kinetic_energy": "N 77%, P 22%", "motion": "stretches P–N"}, {"frequency_cm-1": 1052, "symmetry": "B2 (∥ c)", "relative_intensity": 94, "raman_active": true, "kinetic_energy": "N 63%, P 37%", "motion": "stretches P–N"}, {"frequency_cm-1": 1088, "symmetry": "A2", "relative_intensity": null, "raman_active": false, "kinetic_energy": "N 85%", "motion": "stretches P–N"}, {"frequency_cm-1": 1090, "symmetry": "B2 (∥ c)", "relative_intensity": 6, "raman_active": true, "kinetic_energy": "N 84%, P 15%", "motion": "stretches P–N"}, {"frequency_cm-1": 1109, "symmetry": "A1", "relative_intensity": null, "raman_active": true, "kinetic_energy": "N 86%", "motion": "stretches P–N"}, {"frequency_cm-1": 1177, "symmetry": "E (⊥ c)", "relative_intensity": 6, "raman_active": true, "kinetic_energy": "N 85%, P 15%", "motion": "stretches P–N"}]}, "ground_state": {"method": "r²SCAN", "program": "dft", "energy_above_hull_meV_per_atom": 0, "magnetic_order": "none"}, "notes_on_the_results": {"notes": ["The second strongest line, at 1052 cm⁻¹, is 94% as strong as the strongest, so a small error could make them change places.", "The Born charges, as means over directions and each element's atoms, are 3.72 for Sc, 3.77 for P and −2.68 for N. A line's dipole needn't follow from the mean Born charges, since their principal values run from −3.41 to −2.04 for N."]}, "run_times": {"this_property": ["r²SCAN DFPT Γ-point phonons, permittivity and Born charges with their ground state (24 atoms, 48 k-points, further k-points of its own for the field's response): 64 s on 16 vCPUs (AMD EPYC)."]}}